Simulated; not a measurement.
{"series": "Thermal ALD on TiN(100) from TiCl4", "what_changes": "the co-reactant", "about": "These values are gathered from the members' own records, and the series may have further members that aren't given here. A pair of members is compared in the methods that have both. The methods disagree on it if two put it in opposite orders, each by more than any stated margin, and it's otherwise too close to tell if one is within that margin. Signs are counted likewise. A percentage is null where the mean size is within the margin. Agreement between methods doesn't show that they're right.", "quantities": [{"quantity": "the lowest temperature at which the film grows, limited or not, in K", "methods_and_checks": ["Our own mean-field simulations of thermal ALD on one face of the film, every 25 °C from 50 to 650 °C, with rate constants from plane-wave DFT: rev-vdW-DF2's structures and vibrations, and each functional's single points. Doses are 10 Pa of the precursor for 2 s and 100 Pa of each co-reactant for 10 s. optB88-vdW is close kin to rev-vdW-DF2, and RPBE has no dispersion, which can give a molecule a false barrier to landing. The model has only the film's own surface and buries free carbon only where a quantity says so, so it can miss the decomposition that ends a real window. It assumes that by-products never return, so that an uphill cycle can run, that a dose of Si or B limits itself, and that just one layer of a compound film can react in a cycle, and mixes freely. It also assumes that H and a co-reactant's own species don't crowd the precursor's, though in DFT's layers they do. Many windows rest on that, so a note gives rev-vdW-DF2's value with shared crowding where it differs. Each cycle has its own list of steps, whose choice can change a carbon-bearing precursor's growth hundreds of times, and decide whether there is any. A full layer can jam, since a step's products need their whole size in it, which can give a false lack of growth. Growth can be very sensitive to those sizes: making one residue 7% smaller cut one cycle's a hundredfold, and giving fragments that differ only in H their own sizes, in place of one, moved some onsets by over 200 K, in several functionals alike. Growth counts as the film's where it's near its composition, the precursor doesn't go on depositing with its residues, and no one foreign solid stays favoured, with over one atom a nm² of its foreign elements on the face, through all the doses (in unlimited growth, the precursor's) of the last cycle, or of most of the last ones where they swing. One usually is after some dose, so a real film may be impure. Growth doesn't count as self-limited where a longer dose of the precursor, or of a co-reactant with Al or Zn, was found to raise the deposit steeply, to several layers. All four functionals put every checked deposition from a halide, a carbonyl or RuO4 too far uphill, by about half of its enthalpy's mean size, so a lack of growth, or etching, may be false even where they agree. This model missed our pass mark against published processes (70% of each outcome right, and temperatures within 50 K, better than guessing their median and 75% in order). So did an earlier version, whose cases guided its changes. It ran at its own doses, on flat faces, and is fitted to no case, but wasn't built blind to any. Growth counted, self-limited or not, at any temperature that the paper tried, unless one foreign solid stayed favoured. The figures are rev-vdW-DF2's. Its new cases are too few for a pass. Of 6 processes that grew the metal, it grew it in 3, but all of those are just old cases with one more dose. In 6 that grew an oxide or a nitride, it grew no metal, but nothing else either. For 7 precursors, its temperatures of decomposition were a mean 219 K from the published ones (42% of the absolute temperature; +162 K with its sign), or 120 K (23%; +40 K) if their carbon can become graphite, against 85 K for guessing their median. Many of the published ones are only upper bounds, and one is disputed. On the old cases, which are no test of the changes, it grew the metal in 19 of the 24 that did (RPBE in 4, and rev-vdW-DF2 in 2 if every adsorbate crowds every other), and wrongly in 3 of the 11 that didn't. It was off by 78 K (16%; +58 K) in 18 lowest reported temperatures of growth, against 47 K for guessing, and by 267 K (50%; +255 K) in 8 of decomposition, or 126 K (24%; +37 K) with graphite, against 86 K. Temperatures outside 50 to 650 °C count as those ends, and without graphite 9 of the 15 precursors didn't decompose below 650 °C. Most of the processes that grew the metal burn the ligands of Ru, Rh or Ir, and none confirms the model's growth from a chloride, or of a silicide or an aluminide. The model also missed our pass mark on published processes for Co, Cu, Ni, Pt, W and four nitrides, with no silicide or aluminide among them. They were listed beforehand, but the model was then changed after runs on closely related cycles, and a few weren't calculated. In rev-vdW-DF2 it grew the metal in 13 of 15 that did (7 if every adsorbate crowds every other, and 4 in RPBE), though two of those were only a Cu precursor's own decomposition. The count stayed at 13 until more of nitrogen's steps were added, which made it 14, but that came after these results had been seen, so the gain is no test. It grew the metal in just 2 of 12 more that had been set aside as poorer tests. It grew a conducting nitride in 2 of 10 that did, and only from 450 °C. Of 28 that gave an oxide, another nitride or nothing, it wrongly grew the conductor in 11 (4 with that crowding), and nothing in 14. With O₂ or O₃ as the only co-reactant, all 12 processes of Co, Cu, Ni and W really gave oxides, but it gave the metal in 7. It was off by a mean 122 K (23% of the absolute temperature; +89 K with its sign) in 11 lowest reported temperatures of growth, most of all on the nitrides, against 79 K for guessing their median. In 11 temperatures of decomposition, many only bounds and none on Cu or Ni, it was off by 264 K (51%; +264 K), or 135 K (26%; +84 K) with graphite, against 66 K. Those figures count as 650 °C the 2 that didn't grow below that, and the 7 that didn't decompose (1 with graphite)."], "members": [{"member": "(CH3)2NNH2", "note": "None up to 923 K in RPBE. With shared crowding, 698 K. On a nitride the model has only some of the states through which a real cycle may run, and the metal has to lose its halogens and organic ligands before it joins the film. That can decide the outcome, so a lack of growth may be false. Whether the film grows up to 400 °C in rev-vdW-DF2 is reversed if a metal atom can join or leave the film with one halogen, as at a kink.", "rev-vdW-DF2": 723.0, "r²SCAN+rVV10": 773.0, "optB88-vdW": 723.0}, {"member": "(CH3)3CNH2", "note": "None up to 923 K in RPBE. With shared crowding, 823 K. On a nitride the model has only some of the states through which a real cycle may run, and the metal has to lose its halogens and organic ligands before it joins the film. That can decide the outcome, so a lack of growth may be false.", "rev-vdW-DF2": 798.0, "r²SCAN+rVV10": 798.0, "optB88-vdW": 748.0}, {"member": "H2 and then NH3", "note": "None up to 923 K in RPBE. With shared crowding, 773 K. On a nitride the model has only some of the states through which a real cycle may run, and the metal has to lose its halogens and organic ligands before it joins the film. That can decide the outcome, so a lack of growth may be false. Whether the film grows up to 400 °C in rev-vdW-DF2 is reversed if a metal atom can join or leave the film with one halogen, as at a kink.", "rev-vdW-DF2": 723.0, "r²SCAN+rVV10": 798.0, "optB88-vdW": 748.0}, {"member": "N2H4", "note": "None up to 923 K in RPBE. With shared crowding, 723 K. On a nitride the model has only some of the states through which a real cycle may run, and the metal has to lose its halogens and organic ligands before it joins the film. That can decide the outcome, so a lack of growth may be false. Whether the film grows up to 400 °C in rev-vdW-DF2 is reversed if a metal atom can join or leave the film with one halogen, as at a kink.", "rev-vdW-DF2": 748.0, "r²SCAN+rVV10": 848.0, "optB88-vdW": 773.0}, {"member": "NH3", "note": "None up to 923 K in RPBE. With shared crowding, 773 K. On a nitride the model has only some of the states through which a real cycle may run, and the metal has to lose its halogens and organic ligands before it joins the film. That can decide the outcome, so a lack of growth may be false. Whether the film grows up to 400 °C in rev-vdW-DF2 is reversed if a metal atom can join or leave the film with one halogen, as at a kink.", "rev-vdW-DF2": 748.0, "r²SCAN+rVV10": 823.0, "optB88-vdW": 773.0}, {"member": "NH3 and then H2", "note": "None up to 923 K in RPBE. With shared crowding, 748 K. On a nitride the model has only some of the states through which a real cycle may run, and the metal has to lose its halogens and organic ligands before it joins the film. That can decide the outcome, so a lack of growth may be false. Whether the film grows up to 400 °C in rev-vdW-DF2 is reversed if a metal atom can join or leave the film with one halogen, as at a kink.", "rev-vdW-DF2": 723.0, "r²SCAN+rVV10": 798.0, "optB88-vdW": 748.0}], "agreement": {"margin": 25.0, "all methods": {"on_each_member's_sign": {"agree": 6, "disagree": 0}, "on_each_pair's_order": {"agree": 0, "disagree": 1, "too_close_to_tell": 14}}, "r²SCAN+rVV10 against rev-vdW-DF2": {"on_each_member's_sign": {"agree": 6, "disagree": 0}, "on_each_pair's_order": {"agree": 0, "disagree": 1, "too_close_to_tell": 14}, "mean_difference": 62.5, "mean_absolute_difference_as_percent_of_the_mean_size": 8.4, "mean_absolute_difference_in_changes_between_members_as_percent_of_their_mean_size": 121.1}, "optB88-vdW against rev-vdW-DF2": {"on_each_member's_sign": {"agree": 6, "disagree": 0}, "on_each_pair's_order": {"agree": 0, "disagree": 0, "too_close_to_tell": 15}, "mean_difference": 8.33, "mean_absolute_difference_as_percent_of_the_mean_size": 3.4, "mean_absolute_difference_in_changes_between_members_as_percent_of_their_mean_size": 94.7}}}, {"quantity": "the width of the film's window of self-limited growth up to 400 °C, in K (25 for each temperature in it)", "methods_and_checks": ["Our own mean-field simulations of thermal ALD on one face of the film, every 25 °C from 50 to 650 °C, with rate constants from plane-wave DFT: rev-vdW-DF2's structures and vibrations, and each functional's single points. Doses are 10 Pa of the precursor for 2 s and 100 Pa of each co-reactant for 10 s. optB88-vdW is close kin to rev-vdW-DF2, and RPBE has no dispersion, which can give a molecule a false barrier to landing. The model has only the film's own surface and buries free carbon only where a quantity says so, so it can miss the decomposition that ends a real window. It assumes that by-products never return, so that an uphill cycle can run, that a dose of Si or B limits itself, and that just one layer of a compound film can react in a cycle, and mixes freely. It also assumes that H and a co-reactant's own species don't crowd the precursor's, though in DFT's layers they do. Many windows rest on that, so a note gives rev-vdW-DF2's value with shared crowding where it differs. Each cycle has its own list of steps, whose choice can change a carbon-bearing precursor's growth hundreds of times, and decide whether there is any. A full layer can jam, since a step's products need their whole size in it, which can give a false lack of growth. Growth can be very sensitive to those sizes: making one residue 7% smaller cut one cycle's a hundredfold, and giving fragments that differ only in H their own sizes, in place of one, moved some onsets by over 200 K, in several functionals alike. Growth counts as the film's where it's near its composition, the precursor doesn't go on depositing with its residues, and no one foreign solid stays favoured, with over one atom a nm² of its foreign elements on the face, through all the doses (in unlimited growth, the precursor's) of the last cycle, or of most of the last ones where they swing. One usually is after some dose, so a real film may be impure. Growth doesn't count as self-limited where a longer dose of the precursor, or of a co-reactant with Al or Zn, was found to raise the deposit steeply, to several layers. All four functionals put every checked deposition from a halide, a carbonyl or RuO4 too far uphill, by about half of its enthalpy's mean size, so a lack of growth, or etching, may be false even where they agree. This model missed our pass mark against published processes (70% of each outcome right, and temperatures within 50 K, better than guessing their median and 75% in order). So did an earlier version, whose cases guided its changes. It ran at its own doses, on flat faces, and is fitted to no case, but wasn't built blind to any. Growth counted, self-limited or not, at any temperature that the paper tried, unless one foreign solid stayed favoured. The figures are rev-vdW-DF2's. Its new cases are too few for a pass. Of 6 processes that grew the metal, it grew it in 3, but all of those are just old cases with one more dose. In 6 that grew an oxide or a nitride, it grew no metal, but nothing else either. For 7 precursors, its temperatures of decomposition were a mean 219 K from the published ones (42% of the absolute temperature; +162 K with its sign), or 120 K (23%; +40 K) if their carbon can become graphite, against 85 K for guessing their median. Many of the published ones are only upper bounds, and one is disputed. On the old cases, which are no test of the changes, it grew the metal in 19 of the 24 that did (RPBE in 4, and rev-vdW-DF2 in 2 if every adsorbate crowds every other), and wrongly in 3 of the 11 that didn't. It was off by 78 K (16%; +58 K) in 18 lowest reported temperatures of growth, against 47 K for guessing, and by 267 K (50%; +255 K) in 8 of decomposition, or 126 K (24%; +37 K) with graphite, against 86 K. Temperatures outside 50 to 650 °C count as those ends, and without graphite 9 of the 15 precursors didn't decompose below 650 °C. Most of the processes that grew the metal burn the ligands of Ru, Rh or Ir, and none confirms the model's growth from a chloride, or of a silicide or an aluminide. The model also missed our pass mark on published processes for Co, Cu, Ni, Pt, W and four nitrides, with no silicide or aluminide among them. They were listed beforehand, but the model was then changed after runs on closely related cycles, and a few weren't calculated. In rev-vdW-DF2 it grew the metal in 13 of 15 that did (7 if every adsorbate crowds every other, and 4 in RPBE), though two of those were only a Cu precursor's own decomposition. The count stayed at 13 until more of nitrogen's steps were added, which made it 14, but that came after these results had been seen, so the gain is no test. It grew the metal in just 2 of 12 more that had been set aside as poorer tests. It grew a conducting nitride in 2 of 10 that did, and only from 450 °C. Of 28 that gave an oxide, another nitride or nothing, it wrongly grew the conductor in 11 (4 with that crowding), and nothing in 14. With O₂ or O₃ as the only co-reactant, all 12 processes of Co, Cu, Ni and W really gave oxides, but it gave the metal in 7. It was off by a mean 122 K (23% of the absolute temperature; +89 K with its sign) in 11 lowest reported temperatures of growth, most of all on the nitrides, against 79 K for guessing their median. In 11 temperatures of decomposition, many only bounds and none on Cu or Ni, it was off by 264 K (51%; +264 K), or 135 K (26%; +84 K) with graphite, against 66 K. Those figures count as 650 °C the 2 that didn't grow below that, and the 7 that didn't decompose (1 with graphite)."], "members": [{"member": "(CH3)2NNH2", "note": "On a nitride the model has only some of the states through which a real cycle may run, and the metal has to lose its halogens and organic ligands before it joins the film. That can decide the outcome, so a lack of growth may be false. Whether the film grows up to 400 °C in rev-vdW-DF2 is reversed if a metal atom can join or leave the film with one halogen, as at a kink.", "rev-vdW-DF2": 0.0, "r²SCAN+rVV10": 0.0, "optB88-vdW": 0.0, "RPBE": 0.0}, {"member": "(CH3)3CNH2", "note": "On a nitride the model has only some of the states through which a real cycle may run, and the metal has to lose its halogens and organic ligands before it joins the film. That can decide the outcome, so a lack of growth may be false.", "rev-vdW-DF2": 0.0, "r²SCAN+rVV10": 0.0, "optB88-vdW": 0.0, "RPBE": 0.0}, {"member": "H2 and then NH3", "note": "On a nitride the model has only some of the states through which a real cycle may run, and the metal has to lose its halogens and organic ligands before it joins the film. That can decide the outcome, so a lack of growth may be false. Whether the film grows up to 400 °C in rev-vdW-DF2 is reversed if a metal atom can join or leave the film with one halogen, as at a kink.", "rev-vdW-DF2": 0.0, "r²SCAN+rVV10": 0.0, "optB88-vdW": 0.0, "RPBE": 0.0}, {"member": "N2H4", "note": "On a nitride the model has only some of the states through which a real cycle may run, and the metal has to lose its halogens and organic ligands before it joins the film. That can decide the outcome, so a lack of growth may be false. Whether the film grows up to 400 °C in rev-vdW-DF2 is reversed if a metal atom can join or leave the film with one halogen, as at a kink.", "rev-vdW-DF2": 0.0, "r²SCAN+rVV10": 0.0, "optB88-vdW": 0.0, "RPBE": 0.0}, {"member": "NH3", "note": "On a nitride the model has only some of the states through which a real cycle may run, and the metal has to lose its halogens and organic ligands before it joins the film. That can decide the outcome, so a lack of growth may be false. Whether the film grows up to 400 °C in rev-vdW-DF2 is reversed if a metal atom can join or leave the film with one halogen, as at a kink.", "rev-vdW-DF2": 0.0, "r²SCAN+rVV10": 0.0, "optB88-vdW": 0.0, "RPBE": 0.0}, {"member": "NH3 and then H2", "note": "On a nitride the model has only some of the states through which a real cycle may run, and the metal has to lose its halogens and organic ligands before it joins the film. That can decide the outcome, so a lack of growth may be false. Whether the film grows up to 400 °C in rev-vdW-DF2 is reversed if a metal atom can join or leave the film with one halogen, as at a kink.", "rev-vdW-DF2": 0.0, "r²SCAN+rVV10": 0.0, "optB88-vdW": 0.0, "RPBE": 0.0}], "agreement": {"margin": 25.0, "all methods but RPBE": {"on_each_member's_sign": {"agree": 0, "disagree": 0, "too_close_to_tell": 6}, "on_each_pair's_order": {"agree": 0, "disagree": 0, "too_close_to_tell": 15}}, "all methods": {"on_each_member's_sign": {"agree": 0, "disagree": 0, "too_close_to_tell": 6}, "on_each_pair's_order": {"agree": 0, "disagree": 0, "too_close_to_tell": 15}}, "r²SCAN+rVV10 against rev-vdW-DF2": {"on_each_member's_sign": {"agree": 0, "disagree": 0, "too_close_to_tell": 6}, "on_each_pair's_order": {"agree": 0, "disagree": 0, "too_close_to_tell": 15}, "mean_difference": 0.0, "mean_absolute_difference_as_percent_of_the_mean_size": null, "mean_absolute_difference_in_changes_between_members_as_percent_of_their_mean_size": null}, "optB88-vdW against rev-vdW-DF2": {"on_each_member's_sign": {"agree": 0, "disagree": 0, "too_close_to_tell": 6}, "on_each_pair's_order": {"agree": 0, "disagree": 0, "too_close_to_tell": 15}, "mean_difference": 0.0, "mean_absolute_difference_as_percent_of_the_mean_size": null, "mean_absolute_difference_in_changes_between_members_as_percent_of_their_mean_size": null}, "RPBE against rev-vdW-DF2": {"on_each_member's_sign": {"agree": 0, "disagree": 0, "too_close_to_tell": 6}, "on_each_pair's_order": {"agree": 0, "disagree": 0, "too_close_to_tell": 15}, "mean_difference": 0.0, "mean_absolute_difference_as_percent_of_the_mean_size": null, "mean_absolute_difference_in_changes_between_members_as_percent_of_their_mean_size": null}}}]}